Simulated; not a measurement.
{"material": "perovskite BaTiO₃ with 4 Pb for Ba in 8 formula units, with its cations in a quasi-random order, stress-free", "wanted": "its energy against competing phases", "series": ["perovskite BaTiO₃ with 4 M for Ba in 8 formula units, with its cations in a quasi-random order, stress-free: M changes", "perovskite ATiO₃ with 4 Pb for A in 8 formula units, with its cations in a quasi-random order, stress-free: A changes", "perovskite BaTiO₃ with n times 1 Pb for Ba, with its cations in a quasi-random order, stress-free: the share changes"], "method": "Plane-wave PAW DFT in VASP 6.6.1 (a patched build, r10), at 0 K and without spin, in a neutral periodic cell, Ba₄Pb₄Ti₈O₂₄. It has a cutoff of 600 eV, mostly the GW potentials, a correction for Pulay stress, and 8 k-points, moved a quarter of a step off Γ. Its cations' order is the one in that cell whose pair correlations are nearest to a random alloy's. The learned potential PET-MAD searched for distortions from 34 shaken starts, and PBEsol relaxed its lowest minimum. As the cell repeats, its added Pb atoms form an endless network of sites under 4 Å apart. Each functional relaxed the atoms and the lattice itself, and went on downhill wherever a vibration at Γ was unstable, alone or with a strain, whose stiffness was taken from the learned potential. So only distortions with this cell's period were tried. Each other phase has its own search and relaxations, in a cell and on a k-mesh of its own. HSE06's energies are for the r²SCAN+rVV10 structures, as PBEsol's on a fine k-mesh plus the hybrid's change from it on a coarse one.", "definitions": "A formula unit is that of the undoped host, BaTiO₃, with its share of any added or missing atoms. Energies have no zero-point or thermal part, and no surfaces. A cell's framework is the bonds of the cations on Ti's sites, up to 1.3 times each one's mean length. The cell counts as its phase while it keeps most of the ideal framework's bonds, gains few others, and keeps roughly its shape, so it may be tilted, distorted, or rebuilt around a dopant. Coordinations are Hoppe's effective ones. Other compounds of these elements, which weren't tried, may lie lower.", "known_errors": ["These energies have no check against measurements for such oxides.", "In four cases, finer k-meshes moved these energies by up to 1.5 meV per formula unit (6% of that difference), and HSE06's by up to 4 meV (1% of that one).", "A doped cell is one arrangement, and not an average over them. So the arrangement, and the cell's shape, can decide the sign of a change, and of a trend with the share.", "The learned potential slightly favours polar forms. Of the first 135 cells that were searched again from another seed, two ended lower, by 1 and 4 meV per formula unit. "], "a_formula_unit_could_split_into": {"perovskite BaTiO₃": 0.5, "perovskite PbTiO₃": 0.5}, "its energy over the compounds into which it could split, in meV per formula unit": {"r²SCAN+rVV10": 13.6, "PBEsol": 10.3, "LDA": 7.5, "HSE06": 22.4, "methods_agree_on_the_sign": "yes"}, "each_phase_in_r²SCAN+rVV10": {"perovskite": {"space_group": "P4_2mc", "a_b_c_A": [3.929, 3.929, 4.118], "volume_per_formula_unit_A3": 63.55, "mean_bond_A_and_coordination": {"Ba": [2.819, 11.7], "Pb": [2.664, 8.6], "Ti": [1.934, 5.0]}, "framework's_bonds": {"ideal": 48, "lost": 0, "new": 0}, "largest_shift_from_an_ideal_site_A": 0.44, "HSE06_gap_eV": 3.17}, "perovskite BaTiO₃": {"space_group": "R3m", "a_b_c_A": [4.005, 4.005, 4.007], "volume_per_formula_unit_A3": 64.27, "mean_bond_A_and_coordination": {"Ba": [2.829, 11.9], "Ti": [1.952, 5.1]}, "framework's_bonds": {"ideal": 24, "lost": 0, "new": 0}, "largest_shift_from_an_ideal_site_A": 0.19, "HSE06_gap_eV": 3.87}, "perovskite PbTiO₃": {"space_group": "P4mm", "a_b_c_A": [3.875, 3.875, 4.217], "volume_per_formula_unit_A3": 63.33, "mean_bond_A_and_coordination": {"Pb": [2.623, 7.9], "Ti": [1.91, 4.7]}, "framework's_bonds": {"ideal": 24, "lost": 0, "new": 0}, "largest_shift_from_an_ideal_site_A": 0.51, "HSE06_gap_eV": 2.97}}, "run_times": ["a search with the learned potential PET-MAD, 3 runs (20 to 40 atoms): 76 to 330 s each on 16 vCPUs (AMD EPYC).", "PBEsol relaxation in VASP, 2 runs (40 atoms): 246 to 764 s each on 32 vCPUs (AMD EPYC, Intel Xeon).", "PBEsol forces on displaced atoms in VASP, 3 runs (40 atoms): 1,625 to 2,038 s each on 32 vCPUs (AMD EPYC).", "r²SCAN+rVV10 relaxation in VASP, 2 runs (40 atoms): 1,278 to 1,833 s each on 32 vCPUs (AMD EPYC, Intel Xeon).", "PBEsol permittivity and Born charges by perturbation theory in VASP, 2 runs (40 atoms): 2,770 to 4,734 s each on 32 vCPUs (AMD EPYC).", "r²SCAN+rVV10 forces on displaced atoms in VASP, 2 runs (40 atoms): 1,828 to 2,115 s each on 32 vCPUs (AMD EPYC, Intel Xeon).", "r²SCAN+rVV10 relaxation under constant forces in VASP, 2 runs (40 atoms): 1,005 to 2,040 s each on 32 vCPUs (Intel Xeon).", "r²SCAN+rVV10 levels on a fine mesh in VASP (40 atoms): 1,155 s on 32 vCPUs (AMD EPYC).", "PBEsol relaxation under constant forces in VASP (40 atoms): 412 s on 32 vCPUs (Intel Xeon).", "PBEsol levels on a fine mesh in VASP, 2 runs (40 atoms): 394 to 634 s each on 32 vCPUs (AMD EPYC).", "LDA relaxation in VASP (40 atoms): 966 s on 32 vCPUs (AMD EPYC).", "LDA forces on displaced atoms in VASP, 2 runs (40 atoms): 602 to 1,346 s each on 32 vCPUs (AMD EPYC).", "LDA permittivity and Born charges by perturbation theory in VASP (40 atoms): 11,267 s on 32 vCPUs (AMD EPYC).", "LDA relaxation under constant forces in VASP (40 atoms): 847 s on 32 vCPUs (AMD EPYC).", "LDA levels on a fine mesh in VASP (40 atoms): 447 s on 32 vCPUs (Intel Xeon).", "HSE06 single point in VASP, 3 runs (20 to 40 atoms): 410 to 1,150 s each on 32 vCPUs (AMD EPYC, Intel Xeon).", "dielectric-dependent hybrid single point in VASP (40 atoms): 1,172 s on 32 vCPUs (AMD EPYC).", "PBEsol relaxation in VASP, 6 runs (20 atoms): 95 to 377 s each on 16 vCPUs (AMD EPYC, Intel Xeon).", "PBEsol forces on displaced atoms in VASP, 3 runs (20 atoms): 767 to 895 s each on 16 vCPUs (AMD EPYC).", "r²SCAN+rVV10 relaxation in VASP, 2 runs (20 atoms): 628 to 903 s each on 16 vCPUs (AMD EPYC).", "PBEsol permittivity and Born charges by perturbation theory in VASP, 2 runs (20 atoms): 1,120 to 1,710 s each on 16 vCPUs (AMD EPYC, Intel Xeon).", "r²SCAN+rVV10 forces on displaced atoms in VASP, 4 runs (20 atoms): 616 to 859 s each on 16 vCPUs (AMD EPYC, Intel Xeon).", "LDA relaxation in VASP, 2 runs (20 atoms): 174 to 854 s each on 16 vCPUs (AMD EPYC, Intel Xeon).", "LDA forces on displaced atoms in VASP, 2 runs (20 atoms): 547 to 1,448 s each on 16 vCPUs (AMD EPYC).", "PBEsol levels on a fine mesh in VASP, 2 runs (20 atoms): 129 to 291 s each on 16 vCPUs (AMD EPYC, Intel Xeon)."]}